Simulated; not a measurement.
{"formula": "LiCa2Rh3", "space_group": "R-3m", "property": "orbital make-up of the electronic states", "method": {"name": "r²SCAN, with Löwdin's projections of the states", "program": "our DFT code", "known_error": "In our tests on 61 crystals, our DFT code and VASP agreed within 0.05 eV on a centre and 1 point on a share nine times in ten, but another choice of orbitals often changes a share by 10 to 60% of itself, and typically moves a centre by 0.1 eV, or by 0.3 for an early metal's d and 0.7 for a metal's p."}, "notes": ["Our DFT code projects the states on free atoms' orbitals, made orthogonal by Löwdin's method, and our own script averages over energy, so counts and shares are approximate.", "A shell's centre is the mean energy of the middle 80% of its filled states, over all its element's atoms, and its marks are the means around their 10% and 90% points. Its count includes its share of the bonds, so a formally empty shell has one too.", "Energies are from the Fermi level, and states are counted down to −12 eV. A shell may have gaps between its marks, so its centre is a mean and needn't be a level. Weight in a distant band can pull a mark far out, and the centre too.", "Densities of states are of both spins, and are converged to about 5%, except beside narrow peaks and in dips. Those at the Fermi level are averaged over about 0.1 eV, so beside a steep edge they take in its tail.", "The rest of the states lies in shells that aren't named, such as most elements' outer s, or in no orbital, as between the atoms. Most metals' empty p shells aren't projected on, so their neighbours' counts and shares take in part of that weight.", "The empty d shell of Ca is projected on for the shares, and not for the counts.", "The d shell of Ca is wide enough to take in part of the neighbours' states, so its weight at the Fermi level can be too high.", "The remaining notes are on the crystal's structure and ground state.", "r²SCAN can give a metal moments that are too large, or that the real one lacks, and can choose the wrong order."], "caution": "The crystal's structure or ground state is in some doubt; see the notes after the results.", "values": {"filled_shells": {"Rh 4d": {"electrons_per_atom": 8.6, "centre_eV": -2.23, "lower_mark_eV": -3.7, "upper_mark_eV": -0.7}}, "states_at_the_fermi_level_per_eV_per_atom": 0.61, "mean_states_per_eV_per_atom_in_ranges_from_the_fermi_level": {"−1.5 to 0 eV": 0.92, "−0.3 to 0 eV": 0.55, "0 to 0.3 eV": 0.72, "0 to 1.5 eV": 0.55}, "shares_at_the_fermi_level_percent": {"Rh 4d": 83, "Ca 3d": 6, "the rest": 11}, "states_at_the_fermi_level_per_eV_per_atom_of_its_element": {"Ca 3d": 0.11, "Rh 4d": 1.01}}, "structure": {"cell": {"a": 5.329, "c": 13.076}, "sites": [["Li", "3a", 0, 0, 0], ["Ca", "6c", 0, 0, 0.3805], ["Rh", "9d", 0.5, 0, 0.5]], "relaxed_in": "r²SCAN", "starting_structure": "a guess, made by putting other elements into another crystal's structure, and relaxing or resizing it with learned potentials"}, "ground_state": {"method": "r²SCAN", "program": "our DFT code", "energy_above_hull_meV_per_atom": 0, "magnetic_order": "ferromagnetic", "kind_of_order_is_decided_in_this_method": false}, "notes_on_the_results": {"notes": ["Within 1.5 eV of the Fermi level the density of states, per eV and atom and averaged over about 0.1 eV, is highest (1.35) at the lower end of that range. Within 1.5 eV of the Fermi level it is lowest (0.42) at +1.00 eV.", "The remaining notes are on the crystal's structure and ground state.", "The magnetic order is undecided, since the lowest states are too close to rank with confidence.", "The ground state leaves out spin–orbit coupling, which is strong on Rh, and can change or remove the moments, and with them the order and any gap."]}, "run_times": {"this_property": ["Our DFT code, r²SCAN single point with density of states, 2 runs (6 atoms, 8×8×8 k-mesh, 15×15×15 k-mesh for the density of states, spin-polarised): 12 to 13 s each on 16 vCPUs (AMD EPYC).", "Of these, the runs added for the analysis of the shells (methods run: r²SCAN) used 3.2 vCPU-minutes.", "Of these, the runs added for the analysis of the Fermi level (methods run: r²SCAN) used 3.5 vCPU-minutes.", "A calculation may also rest on runs that weren't added for it."]}}